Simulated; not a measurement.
{"formula": "Cr2Pt8P", "space_group": "P4/mmm", "property": "Bader charges", "method": {"name": "r²SCAN, with Bader's analysis of the density", "program": "our DFT code", "known_error": "In our tests on over 100 crystals, our DFT code's and VASP's mean charges of an element differed by 0.01 e in the median, and by about 0.3 e at most, in perchlorates, where our DFT code's match a calculation with all the electrons."}, "notes": ["Sites are numbered by element in the order of the structure's list, and are given only where an element's atoms differ by 0.05 e or more.", "A Bader charge is not an oxidation state: in a salt it's usually smaller, and in an alloy it also counts how the atoms share the space.", "Our own script averages the atoms' charges, and gives any maximum of the density on a bond between two like atoms of a non-metal or metalloid to those atoms.", "Electrons between the atoms, as in an electride, count as an atom's unless the density has a maximum there.", "The values leave out spin–orbit coupling.", "The remaining notes are on the crystal's structure and ground state.", "r²SCAN can give a metal moments that are too large, or that the real one lacks, and can choose the wrong order."], "values": {"mean_charges_e": {"Cr": 1.2, "Pt": -0.34, "P": 0.34}, "charges_of_unlike_sites_e": {"Pt1": -0.41, "Pt2": -0.43, "Pt3": -0.26}, "mean_basin_volumes_Å3": {"Cr": 9.6, "Pt": 16.8, "P": 10.8}}, "structure": {"cell": {"a": 3.898, "c": 10.838}, "sites": [["Cr", "2g", 0, 0, 0.3227], ["Pt", "2e", 0, 0.5, 0.5], ["Pt", "2h", 0.5, 0.5, 0.319], ["Pt", "4i", 0, 0.5, 0.1344], ["P", "1c", 0.5, 0.5, 0]], "relaxed_in": "r²SCAN", "starting_structure": "a guess, made by putting other elements into another crystal's structure, and relaxing or resizing it with learned potentials"}, "ground_state": {"method": "r²SCAN", "program": "our DFT code", "energy_above_hull_meV_per_atom": 0, "magnetic_order": "ferromagnetic"}, "run_times": {"this_property": ["Our DFT code, r²SCAN single point with Bader charges (11 atoms, 648 k-points, spin-polarised): 33 s on 16 vCPUs (AMD EPYC)."]}}